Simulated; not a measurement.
{"series": "The cleavage of A-type La2O3", "what_changes": "the plane", "about": "These values are gathered from the members' own records, and the series may have further members that aren't given here. A pair of members is compared in the methods that have both. The methods disagree on it if two put it in opposite orders, each by more than any stated margin, and it's otherwise too close to tell if one is within that margin. Signs are counted likewise. A percentage is null where the mean size is within the margin. Agreement between methods doesn't show that they're right.", "quantities": [{"quantity": "the lowest relaxed work of separation, in J/m²", "methods_and_checks": ["The work of separation is the energy to part the crystal at a cut, per unit area, and so is the sum of the two new faces' energies. The rigid one moves the two sides apart with no atom relaxed, and the traction is its slope with the opening. r²SCAN relaxed a member in VASP 6.6.1 (a patched build), and any other functional is a single point on its structures, strained to its own lattice but for HSE06 and r²SCAN+rVV10. On the cases calculated so far, the main method missed its check against published measurements, most of them taken from abstracts or at second hand: Griffith's toughness was off by 31% (0.18 MPa√m) at the median of 37 measured planes of brittle crystals, and too low in 25, and the order was right in 92% of the pairs whose measurements differ by over 30%. The plane of lowest toughness was one that is seen to cleave most readily in 36 of 47 crystals."], "members": [{"member": "(0 0 0 1)", "r2SCAN": 1.6, "PBEsol": 1.535, "r2SCAN+rVV10": 1.958, "HSE06": 1.465}, {"member": "(1 0 -1 0)", "note": "A trial of moments didn't converge, so a lower magnetic state may have been missed. The narrow slab's relaxation reaches its held middle, whose bonds changed by up to 4.6% and whose forces reach 0.1 eV/Å. So a thicker slab may give a lower work. The wider slab's relaxation reaches its held middle, whose bonds changed by up to 6.3% and whose forces reach 0.4 eV/Å. So a thicker slab may give a lower work.", "r2SCAN": 2.15, "PBEsol": 2.09, "r2SCAN+rVV10": 2.52, "HSE06": 1.92}, {"member": "(1 0 -1 1)", "r2SCAN": 2.1, "PBEsol": 2.04, "r2SCAN+rVV10": 2.47, "HSE06": 1.929}, {"member": "(0 1 -1 2)", "note": "A trial of moments didn't converge, so a lower magnetic state may have been missed. The narrow slab's relaxation reaches its held middle, whose bonds changed by up to 8.9% and whose forces reach 0.3 eV/Å. So a thicker slab may give a lower work. HSE06 gave no result in the wider cell. Its run crashed, or ran out of time or memory.", "r2SCAN": 1.76, "PBEsol": 1.644, "r2SCAN+rVV10": 2.14}], "agreement": {"margin": 0.03, "all methods": {"on_each_member's_sign": {"agree": 4, "disagree": 0}, "on_each_pair's_order": {"agree": 5, "disagree": 0, "too_close_to_tell": 1}}, "PBEsol against r2SCAN": {"on_each_member's_sign": {"agree": 4, "disagree": 0}, "on_each_pair's_order": {"agree": 6, "disagree": 0}, "mean_difference": -0.0753, "mean_absolute_difference_as_percent_of_the_mean_size": 4.0, "mean_absolute_difference_in_changes_between_members_as_percent_of_their_mean_size": 8.7}, "r2SCAN+rVV10 against r2SCAN": {"on_each_member's_sign": {"agree": 4, "disagree": 0}, "on_each_pair's_order": {"agree": 6, "disagree": 0}, "mean_difference": 0.37, "mean_absolute_difference_as_percent_of_the_mean_size": 19.4, "mean_absolute_difference_in_changes_between_members_as_percent_of_their_mean_size": 3.3}, "HSE06 against r2SCAN": {"on_each_member's_sign": {"agree": 3, "disagree": 0}, "on_each_pair's_order": {"agree": 2, "disagree": 0, "too_close_to_tell": 1}, "mean_difference": -0.179, "mean_absolute_difference_as_percent_of_the_mean_size": 9.2, "mean_absolute_difference_in_changes_between_members_as_percent_of_their_mean_size": 17.3}}}, {"quantity": "the rigid work of separation, in J/m²", "methods_and_checks": ["The work of separation is the energy to part the crystal at a cut, per unit area, and so is the sum of the two new faces' energies. The rigid one moves the two sides apart with no atom relaxed, and the traction is its slope with the opening. r²SCAN relaxed a member in VASP 6.6.1 (a patched build), and any other functional is a single point on its structures, strained to its own lattice but for HSE06 and r²SCAN+rVV10. On the cases calculated so far, the main method missed its check against published measurements, most of them taken from abstracts or at second hand: Griffith's toughness was off by 31% (0.18 MPa√m) at the median of 37 measured planes of brittle crystals, and too low in 25, and the order was right in 92% of the pairs whose measurements differ by over 30%. The plane of lowest toughness was one that is seen to cleave most readily in 36 of 47 crystals."], "members": [{"member": "(0 0 0 1)", "r2SCAN": 1.623, "PBEsol": 1.554, "r2SCAN+rVV10": 1.985}, {"member": "(1 0 -1 0)", "note": "A trial of moments didn't converge, so a lower magnetic state may have been missed. The narrow slab's relaxation reaches its held middle, whose bonds changed by up to 4.6% and whose forces reach 0.1 eV/Å. So a thicker slab may give a lower work. The wider slab's relaxation reaches its held middle, whose bonds changed by up to 6.3% and whose forces reach 0.4 eV/Å. So a thicker slab may give a lower work.", "r2SCAN": 4.41, "PBEsol": 4.28, "r2SCAN+rVV10": 4.85}, {"member": "(1 0 -1 1)", "r2SCAN": 4.91, "PBEsol": 4.67, "r2SCAN+rVV10": 5.28}, {"member": "(0 1 -1 2)", "note": "A trial of moments didn't converge, so a lower magnetic state may have been missed. The narrow slab's relaxation reaches its held middle, whose bonds changed by up to 8.9% and whose forces reach 0.3 eV/Å. So a thicker slab may give a lower work. HSE06 gave no result in the wider cell. Its run crashed, or ran out of time or memory.", "r2SCAN": 2.69, "PBEsol": 2.56, "r2SCAN+rVV10": 3.05}, {"member": "(1 1 -2 0)", "note": "r²SCAN gave no result in the wider cells, so a reconstruction may have been missed. Its run crashed, or ran out of time or memory. A form in a wider cell had already reached a work about 12% lower, on the coarser mesh. So the relaxed work isn't this plane's lowest, and no toughness is given.", "r2SCAN": 3.03, "PBEsol": 2.89, "r2SCAN+rVV10": 3.4}], "agreement": {"margin": 0.03, "all methods": {"on_each_member's_sign": {"agree": 5, "disagree": 0}, "on_each_pair's_order": {"agree": 10, "disagree": 0}}, "PBEsol against r2SCAN": {"on_each_member's_sign": {"agree": 5, "disagree": 0}, "on_each_pair's_order": {"agree": 10, "disagree": 0}, "mean_difference": -0.142, "mean_absolute_difference_as_percent_of_the_mean_size": 4.3, "mean_absolute_difference_in_changes_between_members_as_percent_of_their_mean_size": 4.2}, "r2SCAN+rVV10 against r2SCAN": {"on_each_member's_sign": {"agree": 5, "disagree": 0}, "on_each_pair's_order": {"agree": 10, "disagree": 0}, "mean_difference": 0.38, "mean_absolute_difference_as_percent_of_the_mean_size": 11.4, "mean_absolute_difference_in_changes_between_members_as_percent_of_their_mean_size": 2.0}}}, {"quantity": "the peak of the rigid traction, in GPa", "methods_and_checks": ["The work of separation is the energy to part the crystal at a cut, per unit area, and so is the sum of the two new faces' energies. The rigid one moves the two sides apart with no atom relaxed, and the traction is its slope with the opening. r²SCAN relaxed a member in VASP 6.6.1 (a patched build), and any other functional is a single point on its structures, strained to its own lattice but for HSE06 and r²SCAN+rVV10. On the cases calculated so far, the main method missed its check against published measurements, most of them taken from abstracts or at second hand: Griffith's toughness was off by 31% (0.18 MPa√m) at the median of 37 measured planes of brittle crystals, and too low in 25, and the order was right in 92% of the pairs whose measurements differ by over 30%. The plane of lowest toughness was one that is seen to cleave most readily in 36 of 47 crystals."], "members": [{"member": "(0 0 0 1)", "r2SCAN": 13.4, "PBEsol": 13.8, "r2SCAN+rVV10": 14.7}, {"member": "(1 0 -1 0)", "note": "A trial of moments didn't converge, so a lower magnetic state may have been missed. The narrow slab's relaxation reaches its held middle, whose bonds changed by up to 4.6% and whose forces reach 0.1 eV/Å. So a thicker slab may give a lower work. The wider slab's relaxation reaches its held middle, whose bonds changed by up to 6.3% and whose forces reach 0.4 eV/Å. So a thicker slab may give a lower work.", "r2SCAN": 26.1, "PBEsol": 26.0, "r2SCAN+rVV10": 27.2}, {"member": "(1 0 -1 1)", "r2SCAN": 25.1, "PBEsol": 24.6, "r2SCAN+rVV10": 26.2}, {"member": "(0 1 -1 2)", "note": "A trial of moments didn't converge, so a lower magnetic state may have been missed. The narrow slab's relaxation reaches its held middle, whose bonds changed by up to 8.9% and whose forces reach 0.3 eV/Å. So a thicker slab may give a lower work. HSE06 gave no result in the wider cell. Its run crashed, or ran out of time or memory.", "r2SCAN": 16.9, "PBEsol": 16.9, "r2SCAN+rVV10": 18.1}, {"member": "(1 1 -2 0)", "note": "r²SCAN gave no result in the wider cells, so a reconstruction may have been missed. Its run crashed, or ran out of time or memory. A form in a wider cell had already reached a work about 12% lower, on the coarser mesh. So the relaxed work isn't this plane's lowest, and no toughness is given.", "r2SCAN": 19.0, "PBEsol": 18.9, "r2SCAN+rVV10": 20.2}], "agreement": {"margin": 0.3, "all methods": {"on_each_member's_sign": {"agree": 5, "disagree": 0}, "on_each_pair's_order": {"agree": 10, "disagree": 0}}, "PBEsol against r2SCAN": {"on_each_member's_sign": {"agree": 5, "disagree": 0}, "on_each_pair's_order": {"agree": 10, "disagree": 0}, "mean_difference": -0.06, "mean_absolute_difference_as_percent_of_the_mean_size": 1.1, "mean_absolute_difference_in_changes_between_members_as_percent_of_their_mean_size": 5.7}, "r2SCAN+rVV10 against r2SCAN": {"on_each_member's_sign": {"agree": 5, "disagree": 0}, "on_each_pair's_order": {"agree": 10, "disagree": 0}, "mean_difference": 1.18, "mean_absolute_difference_as_percent_of_the_mean_size": 5.9, "mean_absolute_difference_in_changes_between_members_as_percent_of_their_mean_size": 1.5}}}, {"quantity": "Griffith's toughness at its least, in MPa√m", "methods_and_checks": ["The work of separation is the energy to part the crystal at a cut, per unit area, and so is the sum of the two new faces' energies. The rigid one moves the two sides apart with no atom relaxed, and the traction is its slope with the opening. r²SCAN relaxed a member in VASP 6.6.1 (a patched build), and any other functional is a single point on its structures, strained to its own lattice but for HSE06 and r²SCAN+rVV10. On the cases calculated so far, the main method missed its check against published measurements, most of them taken from abstracts or at second hand: Griffith's toughness was off by 31% (0.18 MPa√m) at the median of 37 measured planes of brittle crystals, and too low in 25, and the order was right in 92% of the pairs whose measurements differ by over 30%. The plane of lowest toughness was one that is seen to cleave most readily in 36 of 47 crystals."], "members": [{"member": "(0 0 0 1)", "r2SCAN": 0.428}, {"member": "(1 0 -1 0)", "note": "A trial of moments didn't converge, so a lower magnetic state may have been missed. The narrow slab's relaxation reaches its held middle, whose bonds changed by up to 4.6% and whose forces reach 0.1 eV/Å. So a thicker slab may give a lower work. The wider slab's relaxation reaches its held middle, whose bonds changed by up to 6.3% and whose forces reach 0.4 eV/Å. So a thicker slab may give a lower work.", "r2SCAN": 0.489}, {"member": "(1 0 -1 1)", "r2SCAN": 0.5}, {"member": "(0 1 -1 2)", "note": "A trial of moments didn't converge, so a lower magnetic state may have been missed. The narrow slab's relaxation reaches its held middle, whose bonds changed by up to 8.9% and whose forces reach 0.3 eV/Å. So a thicker slab may give a lower work. HSE06 gave no result in the wider cell. Its run crashed, or ran out of time or memory.", "r2SCAN": 0.452}]}]}